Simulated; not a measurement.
{"formula": "Al11S16", "space_group": "P-4m2", "property": "Bader charges", "method": {"name": "r²SCAN, with Bader's analysis of the density", "program": "our DFT code", "known_error": "In our tests on over 100 crystals, our DFT code's and VASP's mean charges of an element differed by 0.01 e in the median, and by about 0.3 e at most, in perchlorates, where our DFT code's match a calculation with all the electrons."}, "notes": ["Sites are numbered by element in the order of the structure's list, and are given only where an element's atoms differ by 0.05 e or more.", "A Bader charge is not an oxidation state: in a salt it's usually smaller, and in an alloy it also counts how the atoms share the space.", "Our own script averages the atoms' charges, and gives any maximum of the density on a bond between two like atoms of a non-metal or metalloid to those atoms.", "Electrons between the atoms, as in an electride, count as an atom's unless the density has a maximum there."], "structure": {"cell": {"a": 7.042, "c": 9.979}, "sites": [["Al", "1a", 0, 0, 0], ["Al", "2g", 0, 0.5, 0.2547], ["Al", "4j", 0.2715, 0, 0.3753], ["Al", "4k", 0.2506, 0.5, 0.8644], ["S", "4j", 0.2314, 0, 0.6182], ["S", "4j", 0.2625, 0, 0.1291], ["S", "4k", 0.2398, 0.5, 0.6334], ["S", "4k", 0.2626, 0.5, 0.1156]], "relaxed_in": "r²SCAN", "starting_structure": "a guess, made by putting other elements into another crystal's structure, and relaxing or resizing it with learned potentials"}, "values": {"mean_charges_e": {"Al": 2.34, "S": -1.61}, "charges_of_unlike_sites_e": {"S1": -1.61, "S2": -1.66, "S3": -1.54, "S4": -1.63}, "mean_basin_volumes_Å3": {"Al": 5.0, "S": 27.5}}, "ground_state": {"method": "r²SCAN", "program": "our DFT code", "energy_above_hull_meV_per_atom": 30, "magnetic_order": "none"}, "notes_on_the_results": {"notes": ["The remaining notes are on the crystal's structure and ground state.", "The ground state's Fermi level lies about 0.6 eV above a gap of about 2.1 eV, with 1 electron between them for every 27 atoms."]}, "run_times": {"this_property": ["Our DFT code, r²SCAN single point with Bader charges (27 atoms, 245 k-points): 19 s on 16 vCPUs (AMD EPYC)."]}}